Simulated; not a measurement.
{"material": "Fm-3m Ag(111) on I4/mmm Ca₂ZnN₂(001)", "family": "metals on semiconductors and insulators", "design": {"substrate": "Ca2ZnN2", "film": "Ag", "fit": 1}, "method": "One abrupt interface between two stoichiometric slabs in vacuum, at 0 K, with the film strained to the substrate. Indices are on the axes of each space group's standard setting. Each crystal was relaxed beforehand in r²SCAN+rVV10 in VASP. The learned potential PET-MAD ranked its faces and endings, and with D3 chose the arrangement, and but for magnetic metals and some other magnets set the film's thinning and inner displacements and each slab's far face, which DFT holds as they are. r²SCAN+rVV10 in our DFT code (PAW, 480 eV, dipole correction) relaxed up to 6 Å on each side of the interface, and the same atoms of each slab alone, for up to three pairs of endings. The values are those of the pair with the highest work of separation less the cost of its two cuts, which is the potential's less what the bare slabs gain in DFT. Band edges are those of the unstrained bulk crystals in HSE06, plus any spin–orbit shift from r²SCAN in VASP, lined up by the atoms' potentials in each slab's middle, and followed to the interface along any field there.", "check_against_measurements": {"summary": "The barriers were compared with published measurements on 249 pairs, whatever face was measured and with a pair's two barriers related by its measured gap, and were 0.45 eV off for electrons and 0.53 for holes (root mean square), with the largest misses on wide gaps. Their differences between two substrates under one metal beat predicting none, though for electrons only narrowly without the gaps of over 5 eV, but those between two metals on one substrate didn't: they were 0.44 eV off against 0.38, though 70% of those measured at 0.2 eV or more had the right sign. The works were compared with those of 62 pairs, mostly from liquid drops on ceramics or glass and then raised by 28% (the median by which the solid metals' calculated surface energies exceed their liquids' measured surface tensions), and were 0.76 J/m² too high on average, most of all on nitrides, SiC and diamond, and their differences were worse than predicting none (1.04 against 0.54 J/m²). The dipole is unchecked. Where two metals' barriers were calculated to differ by 0.65 eV or more, the measured difference was typically a third of that, so a ranking of metals is the calculation's, and may not hold in real contacts. The 25 electron barriers that were calculated at 0.6 eV or less, with 1.5 eV or more for holes, were 0.5 eV too low on average. About a fifth of the library was added after this comparison: most of its magnets, ordered alloys and semimetals, every crystal of over 24 atoms, and those with Pr, Nd or a noble gas. Eleven electron barriers with those metals, seven of them Cr's, were then 0.77 eV off, or 0.43 without Cr on BN, which was 2.2 eV too low. Three more were stopped unfinished.", "properties": {"electron barrier": {"bar": "missed, with an error in a change of substrate of 0.63 eV, against a bar of 0.40 and 1.31 for predicting no change", "least_change_taken_as_resolved": "0.65 eV"}, "hole barrier": {"bar": "missed, with an error in a change of substrate of 0.80 eV, against a bar of 0.40 and 1.71 for predicting no change", "least_change_taken_as_resolved": "0.8 eV"}}, "failed": {"a barrier's change between two metals on one substrate": "an error of 0.44 eV, against a bar of 0.40 and 0.38 for predicting no change", "work of separation": "an error in a change of 1.04 J/m², against a bar of 0.45 and 0.54 for predicting no change"}}, "warnings": ["Nothing tests how far the two crystals would react in time, or whether this interface could be grown. Other faces, endings or oxygen contents can give very different values."], "caution": "Some of these results are doubtful; see the notes after them.", "substrate": {"formula": "Ca2ZnN2", "space_group": "I4/mmm", "lattice_lengths_A": [3.563, 3.563, 12.53], "face": "(001)", "cells_in_the_ending": 1, "outer_planes_before_relaxing": "CaN, Zn at 2.0 Å", "on_the_relaxed_bare_face": "each element's outermost atom lies at a depth of 0.0 Å for Ca, 0.2 Å for N and 2.0 Å for Zn", "hse06_gap_eV": 1.6, "r2scan_rvv10_gap_without_spin_orbit_coupling_eV": 0.94, "spin_orbit_coupling_included": true, "bare_ionisation_energy_eV": 2.53, "bare_electron_affinity_eV": 0.93}, "film": {"formula": "Ag", "space_group": "Fm-3m", "lattice_lengths_A": [4.083, 4.083, 4.083], "face": "(111)", "cells_in_the_ending": 1, "outer_planes_before_relaxing": "Ag, Ag at 2.4 Å", "note": "The lattice lengths are the unstrained crystal's, and the bare levels the strained film's.", "bare_work_function_eV": 4.39}, "fit": "5 cells of Ag(111) on 3 of Ca₂ZnN₂(001), with [1-21] along [1-10], in 38.1 Å² and 85 atoms; the film is strained by +4.7% and +0.8% in the plane and −1.9% along its normal", "values": {"electron_barrier_eV": 1.16, "hole_barrier_eV": 0.44, "work_of_separation_J_per_m2": 0.89, "shortest_distance_across_A": 2.54, "interface_dipole_eV": 2.31}, "standard_errors": {"electron_barrier_eV": 0.2, "hole_barrier_eV": 0.2, "interface_dipole_eV": 0.2}, "definitions": {"electron_barrier_eV": "The substrate's conduction edge less the Fermi level.", "hole_barrier_eV": "The Fermi level less the substrate's valence edge.", "work_of_separation_J_per_m2": "The energy to part the interface into two relaxed slabs, with the film still strained.", "shortest_distance_across_A": "The shortest distance between an atom of the substrate and one of the film.", "interface_dipole_eV": "How far joining raises the film's levels against the substrate's, from where a common vacuum level puts them.", "standard_errors": "Rough allowances for tied endings, a field in a slab, charge in r²SCAN's bands or a semimetal's gap on the k-mesh. They aren't statistical, and leave out the method's own error."}, "search": ["the learned potential PET-MAD, with D3's dispersion, relaxed 32 placings, and has a work of separation of 0.93 J/m² for this one", "Ca₂ZnN₂ ends, before relaxing and in one cell of its face, in CaN, Zn at 2.0 Å"], "other_endings": [], "bonding": "shortest distance across 2.54 Å (Ag–N, the film's atom first); contacts within 1.17 times their covalent radii and 0.7 Å of both atoms' shortest: Ag–Ca 13.1 per nm² at 2.91–3.22 Å", "structure": {"cell_A": [[3.563, 3.563, 0.0], [-7.127, 3.563, 0.0], [0.0, 0.0, 48.0]], "symbols": "Ca N Zn N Ca Ca N Zn N Ca Ca N Zn N Ca Ca N Zn N Ca Ca N Zn N Ca Ca N Zn N Ca Ca N Zn N Ca Ca N Zn N Ca Ca N Zn N Ca Ca N Zn N Ca Ca N Zn N Ca Ca N Zn N Ca Ag Ag Ag Ag Ag Ag Ag Ag Ag Ag Ag Ag Ag Ag Ag Ag Ag Ag Ag Ag Ag Ag Ag Ag Ag", "substrate_atoms": 60, "positions_from_the_learned_potential_A": [[-3.56, 3.56, 6.66], [-1.78, 5.35, 6.9], [-1.78, 5.35, 8.72], [-1.78, 5.34, 10.54], [-3.56, 3.56, 10.75], [-1.78, 5.34, 12.91], [-3.56, 3.56, 13.13], [-3.56, 3.56, 14.95], [-3.56, 3.56, 16.78], [-1.78, 5.34, 16.99], [-3.56, 3.56, 19.18], [-1.78, 5.34, 19.39], [-1.78, 5.34, 21.22], [-1.78, 5.34, 23.04], [-3.56, 3.56, 23.26], [-1.78, 5.35, 25.42], [-3.56, 3.56, 25.65], [-3.57, 3.55, 27.48], [-3.58, 3.54, 29.3], [-1.81, 5.34, 29.48], [0.0, 0.0, 6.66], [1.78, 1.78, 6.9], [1.78, 1.78, 8.72], [-5.34, 5.34, 10.54], [-3.56, 7.13, 10.75], [1.78, 1.78, 12.91], [-3.56, 7.13, 13.13], [0.0, 0.0, 14.95], [0.0, 0.0, 16.78], [1.78, 1.78, 16.99], [0.0, 0.0, 19.18], [1.78, 1.78, 19.39], [-5.34, 5.34, 21.22], [-5.34, 5.34, 23.04], [0.0, 0.0, 23.26], [1.78, 1.78, 25.42], [0.0, 0.0, 25.58], [3.55, 3.56, 27.39], [3.54, 3.55, 29.2], [1.76, 1.77, 29.55], [0.0, 3.56, 6.66], [-1.78, 1.78, 6.9], [-1.78, 1.78, 8.72], [-1.78, 1.78, 10.54], [0.0, 3.56, 10.75], [-1.78, 1.78, 12.91], [-0.0, 3.56, 13.13], [0.0, 3.56, 14.95], [0.0, 3.56, 16.78], [-1.78, 1.78, 16.99], [0.0, 3.56, 19.18], [-1.78, 1.78, 19.39], [-1.78, 1.78, 21.22], [-1.78, 1.78, 23.04], [0.0, 3.56, 23.26], [-1.78, 1.78, 25.42], [0.0, 3.56, 25.65], [-0.02, 3.56, 27.48], [-0.04, 3.56, 29.3], [-1.79, 1.75, 29.47], [-2.61, 1.66, 41.34], [-0.26, 4.0, 39.05], [-0.76, 5.63, 36.76], [-2.76, 1.57, 34.32], [-0.25, 3.81, 31.83], [-4.75, 3.79, 41.34], [-2.4, 6.14, 39.05], [-6.46, 4.21, 36.76], [-4.76, 3.64, 34.5], [-2.53, 6.11, 32.26], [-1.9, 4.51, 41.34], [-3.11, 3.29, 39.05], [-3.61, 4.92, 36.76], [-1.97, 4.34, 34.33], [-3.3, 3.29, 31.84], [0.24, 2.37, 41.34], [-0.97, 1.15, 39.05], [-1.48, 2.78, 36.76], [0.09, 2.34, 34.5], [-0.98, 1.0, 32.24], [-4.03, 6.64, 41.34], [-5.25, 5.43, 39.05], [1.38, 3.5, 36.76], [-4.09, 6.58, 34.57], [-5.32, 5.34, 32.43]], "relaxed_positions_A": [[-3.56, 3.56, 6.66], [-1.78, 5.35, 6.9], [-1.78, 5.35, 8.72], [-1.78, 5.34, 10.54], [-3.56, 3.56, 10.75], [-1.78, 5.34, 12.91], [-3.56, 3.56, 13.13], [-3.56, 3.56, 14.95], [-3.56, 3.56, 16.78], [-1.78, 5.34, 16.99], [-3.56, 3.56, 19.18], [-1.78, 5.34, 19.39], [-1.78, 5.34, 21.22], [-1.78, 5.34, 23.04], [-3.56, 3.56, 23.26], [-1.79, 5.35, 25.43], [-3.57, 3.56, 25.67], [-3.56, 3.54, 27.49], [-3.57, 3.54, 29.33], [-1.82, 5.35, 29.49], [0.0, 0.0, 6.66], [1.78, 1.78, 6.9], [1.78, 1.78, 8.72], [-5.34, 5.34, 10.54], [-3.56, 7.13, 10.75], [1.78, 1.78, 12.91], [-3.56, 7.13, 13.13], [0.0, 0.0, 14.95], [0.0, 0.0, 16.78], [1.78, 1.78, 16.99], [0.0, 0.0, 19.18], [1.78, 1.78, 19.39], [-5.34, 5.34, 21.22], [-5.34, 5.34, 23.04], [0.0, 0.0, 23.26], [1.78, 1.78, 25.43], [-0.0, -0.0, 25.57], [3.55, 3.56, 27.39], [3.55, 3.55, 29.19], [1.77, 1.77, 29.53], [0.0, 3.56, 6.66], [-1.78, 1.78, 6.9], [-1.78, 1.78, 8.72], [-1.78, 1.78, 10.54], [0.0, 3.56, 10.75], [-1.78, 1.78, 12.91], [0.0, 3.56, 13.13], [0.0, 3.56, 14.95], [0.0, 3.56, 16.78], [-1.78, 1.78, 16.99], [0.0, 3.56, 19.18], [-1.78, 1.78, 19.39], [-1.78, 1.78, 21.22], [-1.78, 1.78, 23.04], [0.0, 3.56, 23.26], [-1.78, 1.78, 25.43], [-0.0, 3.56, 25.67], [-0.02, 3.57, 27.5], [-0.02, 3.56, 29.33], [-1.78, 1.75, 29.49], [-2.6, 1.67, 41.33], [-0.25, 4.02, 39.04], [-0.76, 5.65, 36.75], [-2.76, 1.58, 34.33], [-0.26, 3.81, 31.85], [-4.74, 3.81, 41.33], [-2.39, 6.16, 39.04], [-6.46, 4.23, 36.75], [-4.75, 3.65, 34.51], [-2.53, 6.1, 32.29], [-1.89, 4.52, 41.33], [-3.1, 3.31, 39.04], [-3.61, 4.94, 36.75], [-1.96, 4.35, 34.35], [-3.3, 3.29, 31.86], [0.25, 2.39, 41.33], [-0.97, 1.17, 39.04], [-1.47, 2.8, 36.75], [0.1, 2.35, 34.5], [-0.99, 1.0, 32.27], [-4.03, 6.66, 41.33], [-5.24, 5.44, 39.04], [1.38, 3.51, 36.75], [-4.09, 6.59, 34.57], [-5.33, 5.34, 32.44]], "largest_force_eV_per_A": 0.016}, "notes_on_the_results": {"known_limit": "Against measurements of liquid metals on crystals with a gap, this method's works of separation did worse than predicting no change. They are those of ideal, clean faces, and can be many times the measured ones, above all on diamond, SiC and nitrides. Our DFT code often warns that a k-mesh, which is shifted off Γ, lacks the crystal's symmetry. For 107 bulk crystals with that warning, the HSE06 gaps were within 0.1 eV of VASP's. Its effect on the slabs is untested. ", "warnings": ["The Fermi level has reached r²SCAN's own valence band, whose carriers hold it back, so the barriers are less sure. The edges are read just behind the relaxed atoms."]}, "run_times": ["structure search with the learned potential PET-MAD and D3 (85 atoms): 73 s on 16 vCPUs (Intel Xeon).", "r²SCAN+rVV10 potentials and edges of a bulk crystal in our DFT code (5 atoms): 7 s on 16 vCPUs (Intel Xeon).", "HSE06 band edges of a bulk crystal in our DFT code (5 atoms): 6 s on 16 vCPUs (AMD EPYC).", "r²SCAN+rVV10 relaxation of a slab in our DFT code, 3 runs (25 to 85 atoms): 19 to 153 s each on 16 vCPUs (AMD EPYC).", "r²SCAN+rVV10 single point of a slab in our DFT code, 3 runs (25 to 85 atoms): 27 to 534 s each on 16 vCPUs (AMD EPYC, Intel Xeon)."]}